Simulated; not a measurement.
{"property": "nucleation of a metal on a surface: a small cluster, flat against heaped", "metal": "Ti", "atoms": 3, "substrate": "α-cristobalite SiO₂(101) with 4.9 F per nm²", "series": ["Ti clusters on α-cristobalite SiO₂(101) with 4.9 F per nm², by the number of atoms", "Clusters of 3 atoms on α-cristobalite SiO₂(101) with 4.9 F per nm², by the metal", "Clusters of 3 Ti atoms, by the substrate"], "slab": "The slab was cut from the bulk crystal, with two sheets of tetrahedra. Its lowest layers are held at the bulk's places, and their cut bonds are capped with H. Its top was annealed with the learned potential PET-MAD-S 1.6, and r²SCAN+rVV10 then chose among several forms. Its cell has 104 atoms.", "method": "Plane-wave PAW DFT, with a dipole correction, a 2×2 k-mesh and 0.03 eV of Gaussian smearing, from which the energies are extrapolated to none. r²SCAN+rVV10 (cutoff 570 eV) chose the structures. PBEsol (510 eV) and rev-vdW-DF2 (510 eV) relaxed those again wherever they give a value, with no wider search. All are on r²SCAN+rVV10's lattice. In the DFT code each final energy had a search for lower electronic states with collinear spins, which doesn't try every magnetic order. There is no spin–orbit, zero-point or thermal term, and no vibrations were calculated. The free atom is in each method's lowest state, which needn't be the real atom's.", "search": "The learned potentials PET-MAD-S v1.6.0 and PET-OMat-S v1.0.0 (with D3) and a third one relaxed 390 random, grown and altered starts, and any that split or came within 4.3 Å of its periodic image was dropped. r²SCAN+rVV10 at 450 eV on a 1×1 k-mesh shifted off Γ began to relax 21 of their low structures, and went on with 7, of which 3 had the full settings. A potential also chose some of the relaxations' steps, but every structure here ends on DFT's own forces (at most 0.06 eV/Å, or 0.08 in the other relaxed methods). The reacted cluster was relaxed from a structure that another search had found.", "definitions": "A cluster is heaped if an atom sits on top of others, or stands over 1.2 Å above one and clearly further from the slab, so an upright one counts. Any other is called flat, and can be tilted, puckered or even three-dimensional. Either may be a saddle. One under which a bond of the slab has parted counts apart, as reacted. Reactions, alloying and defects weren't searched for. But for their difference, the energies are of the lower of flat and heaped, and a positive binding is a gain.", "known_errors": "This method missed our own marks against measurements. In r²SCAN+rVV10, dimers' binding on metals had a median error of 47% (0.09 eV; always guessing the measured median gives 34%), too strong in 6 of 14, with the right sign in 10 of 11 changes over 0.1 eV. Lone atoms' binding, nearly all on metals, had a median error of 26% (0.53 eV; always guessing the measured median gives 15%), too strong in 21 of 26, with the right sign in 48 of 62 changes over 0.1 eV. Whether the flat cluster of six is the lower gave the observed wetting in 50 of 59 pairs, and wrongly said 'wets' in 9 and 'does not wet' in 0, while guessing that metals alone are wetted gets 50. No nitride, silica or passivated face was among these. A search of twice the effort from another seed, on 25 random pairs of this sort, ended over 0.1 eV lower for 8 of 129 structures and as much higher for 1 (by at most 1.2 eV, or 11% of that one's binding against free atoms). It found 6 forms that the first hadn't, and missed 3. With a denser mesh (and a metal one layer thicker) or a wider sheet, the binding per atom of 12 clusters of four against free atoms moved by at most 0.09 eV (2%). Heaped less flat moved by at most 0.11 eV (10% of its mean size), but for one case whose new search missed the lowest heap, by 2.0 eV.", "doubts": ["Some of these results are doubtful; see the notes after them."], "note": "Its flat form's atoms differ in height by 1.1 Å, so that form isn't a level layer.", "energies_eV": {"heaped less flat, for the whole cluster (positive if flat is lower)": {"r²SCAN+rVV10": 0.01, "PBEsol": -0.01, "rev-vdW-DF2": -0.03}, "binding per atom, against lone adatoms": {"r²SCAN+rVV10": 1.92, "PBEsol": 2.79, "rev-vdW-DF2": 2.47}, "binding of the last atom, against a lone adatom": {"r²SCAN+rVV10": 2.53, "PBEsol": 3.51, "rev-vdW-DF2": 3.17}, "energy per atom over the bulk metal": {"r²SCAN+rVV10": 2.7, "PBEsol": 2.8, "rev-vdW-DF2": 2.64}, "binding per atom, against free atoms": {"r²SCAN+rVV10": 2.18, "PBEsol": 3.02, "rev-vdW-DF2": 2.74}}, "agreement_on_the_sign": {"heaped less flat, for the whole cluster (positive if flat is lower)": "too close to tell, as a value is within 0.05 eV of zero", "binding per atom, against lone adatoms": "all 3 methods agree"}, "reacted_over_the_lowest_intact_in_r²SCAN+rVV10_eV": -3.5, "structures_in_r²SCAN+rVV10": {"surface_cell_ang": [[12.86, 0.0], [-2.05, 12.69]], "flat": {"shape": "planar", "raised_atoms": 0, "distances_between_neighbours_ang": [2.41, 2.45, 2.71], "each_atom's_nearest_in_the_slab_ang": ["O 2.24, Si 2.48, F 2.51, F 2.53", "F 2.04", "O 2.20"], "heights_over_the_clean_slab's_highest_atom_but_H_ang": [0.34, 1.44, 0.6], "largest_move_of_a_slab_atom_but_H_ang": 1.46, "bader_charge_e": 1.66, "atoms'_Hirshfeld_moments_muB": [1.8, 1.4, -1.2], "moment_of_the_cell_muB": 2.0, "highest_filled_and_lowest_empty_level_on_the_mesh_from_the_vacuum_eV": [-3.58, -2.46], "binding_within_the_cluster_lifted_off_and_frozen_eV": 3.52, "binding_of_that_frozen_cluster_to_the_slab_eV": 3.01, "distance_to_its_periodic_image_ang": 10.6, "atoms_from_its_middle_ang": ["Ti -1.42 -0.13 -0.45", "Ti 0.50 -1.07 0.64", "Ti 0.92 1.20 -0.19"], "nearest_slab_atoms_ang": ["F 1.65 -1.92 -0.81", "O 1.67 0.37 -2.08", "O -0.87 0.13 -2.61", "Si 0.47 -0.91 -1.85", "F -3.19 -1.65 -1.38", "F -3.23 1.58 -0.93", "Si -1.95 0.08 -3.77"]}, "heaped": {"shape": "planar", "raised_atoms": 1, "distances_between_neighbours_ang": [2.26, 2.48, 2.5], "each_atom's_nearest_in_the_slab_ang": ["F 2.02", "O 2.16, F 2.39, F 2.48", "Si 3.32"], "heights_over_the_clean_slab's_highest_atom_but_H_ang": [0.88, -0.13, 1.37], "largest_move_of_a_slab_atom_but_H_ang": 1.43, "bader_charge_e": 1.49, "atoms'_Hirshfeld_moments_muB": [1.0, 1.3, 1.5], "moment_of_the_cell_muB": 4.0, "highest_filled_and_lowest_empty_level_on_the_mesh_from_the_vacuum_eV": [-3.72, -2.56], "binding_within_the_cluster_lifted_off_and_frozen_eV": 3.79, "binding_of_that_frozen_cluster_to_the_slab_eV": 2.73, "distance_to_its_periodic_image_ang": 10.7, "atoms_from_its_middle_ang": ["Ti -0.49 1.24 0.18", "Ti 1.18 -0.28 -0.84", "Ti -0.70 -0.96 0.66"], "nearest_slab_atoms_ang": ["F -1.49 2.03 -1.38", "O 0.34 -0.90 -2.73", "F 2.95 1.33 -0.86", "F 2.92 -2.01 -1.27", "Si -0.65 0.59 -2.28", "Si 0.06 -2.43 -3.14"]}, "reacted": {"shape": "planar", "distances_between_neighbours_ang": [2.32, 2.55, 2.69], "each_atom's_nearest_in_the_slab_ang": ["F 2.09, O 2.23", "F 1.95, O 2.12", "F 1.94, F 1.96"], "heights_over_the_clean_slab's_highest_atom_but_H_ang": [0.03, 0.04, 1.24], "slab_bonds_parted": {"F–Si": 2}, "largest_move_of_a_slab_atom_but_H_ang": 3.58, "bader_charge_e": 3.15, "atoms'_Hirshfeld_moments_muB": [0.9, 1.4, -0.6], "moment_of_the_cell_muB": 2.0, "highest_filled_and_lowest_empty_level_on_the_mesh_from_the_vacuum_eV": [-3.8, -2.83], "distance_to_its_periodic_image_ang": 10.3, "atoms_from_its_middle_ang": ["Ti -0.81 1.01 -0.40", "Ti -0.29 -1.49 -0.40", "Ti 1.10 0.48 0.80"], "nearest_slab_atoms_ang": ["F -0.02 1.99 1.26", "F 1.07 -1.47 1.00", "O -1.18 -2.00 -2.26", "O 0.28 1.81 -2.18", "F 1.31 -3.21 -0.95", "Si 1.70 0.99 -1.57", "F -2.00 3.31 -0.62", "Si -1.98 -0.41 -2.23", "Si -0.74 1.78 -3.45", "O -1.43 0.33 -3.64", "Si -1.38 -3.50 -2.88"]}}, "lone_adatom": {"binding_against_the_free_atom_eV": {"r²SCAN+rVV10": 0.25, "PBEsol": 0.23, "rev-vdW-DF2": 0.28}, "in_r²SCAN+rVV10": {"each_atom's_nearest_in_the_slab_ang": ["O 2.73"], "heights_over_the_clean_slab's_highest_atom_but_H_ang": [0.97], "largest_move_of_a_slab_atom_but_H_ang": 0.1, "bader_charge_e": 0.18, "atoms'_Hirshfeld_moments_muB": [3.7], "moment_of_the_cell_muB": 4.0, "highest_filled_and_lowest_empty_level_on_the_mesh_from_the_vacuum_eV": [-3.04, -2.44]}}, "free_atom's_unpaired_electrons": {"r²SCAN+rVV10": 4.0, "PBEsol": 4.0, "rev-vdW-DF2": 3.5, "HSE06+D3(BJ)": 2.0}, "bulk_metal_cohesive_energy_eV": {"r²SCAN+rVV10": 4.88, "PBEsol": 5.82, "rev-vdW-DF2": 5.38}, "clean_slab_in_r²SCAN+rVV10": {"band_edges_from_the_vacuum_on_a_2x2_mesh_through_Gamma_eV": [-9.39, -2.32]}, "other_runs": "Those of the lone adatom, the clean slab and the other references are in this pair's record of two atoms, and each smaller cluster's in its own.", "notes_on_the_results": {"doubts": ["With 1, 2 and 3 Ti a reacted structure lies lower in r²SCAN+rVV10, so the intact ones that the energies use are only metastable."]}, "run_times": ["relaxations with a learned potential, and not DFT, 4 runs (107 atoms): 1 to 17 s each on one shared H100.", "search for a cluster's structures on the learned potential PET-MAD-S v1.6.0 (107 atoms): 810 s on 8 vCPUs (Intel Xeon).", "search for a cluster's structures on the learned potential PET-OMat-S v1.0.0 (107 atoms): 547 s on 8 vCPUs (AMD EPYC).", "r²SCAN+rVV10 points of a first look at a cluster, in the DFT code, 13 runs (107 atoms): 174 to 490 s each on 8 vCPUs (AMD EPYC, AMD EPYC 9755, Intel Xeon).", "r²SCAN+rVV10 points of a first look at a cluster (first steps chosen on PET-OMat-S v1.0.0, corrected to them), in the DFT code, 5 runs (107 atoms): 132 to 651 s each on 8 vCPUs (AMD EPYC, Intel Xeon).", "r²SCAN+rVV10 points of a first look at a cluster (first steps chosen on PET-MAD-S v1.6.0, corrected to them), in the DFT code, 3 runs (107 atoms): 480 to 1,168 s each on 8 vCPUs (Intel Xeon).", "r²SCAN+rVV10 points that relax a cluster, in the DFT code, 4 runs (107 atoms): 779 to 1,006 s each on 8 vCPUs (AMD EPYC, AMD EPYC 9755).", "r²SCAN+rVV10 points that relax a cluster (first steps chosen on PET-MAD-S v1.6.0, corrected to them), in the DFT code, 2 runs (107 atoms): 373 to 1,082 s each on 8 vCPUs (AMD EPYC, Intel Xeon).", "r²SCAN+rVV10 points that relax a cluster (first steps chosen on PET-OMat-S v1.0.0, corrected to them), in the DFT code (107 atoms): 2,267 s on 8 vCPUs (Intel Xeon).", "r²SCAN+rVV10 points that relax a cluster, with the search for lower states (first steps chosen on PET-MAD-S v1.6.0, corrected to them), in the DFT code, 2 runs (107 atoms): 423 to 617 s each on 16 vCPUs (AMD EPYC, Intel Xeon).", "r²SCAN+rVV10 points that relax a cluster, with the search for lower states, in the DFT code (107 atoms): 1,072 s on 16 vCPUs (AMD EPYC).", "PBEsol points that relax a cluster, with the search for lower states (first steps chosen on PET-MAD-S v1.6.0, corrected to them), in the DFT code (107 atoms): 979 s on 16 vCPUs (Intel Xeon).", "rev-vdW-DF2 points that relax a cluster, with the search for lower states (first steps chosen on PET-MAD-S v1.6.0, corrected to them), in the DFT code (107 atoms): 1,484 s on 16 vCPUs (Intel Xeon).", "r²SCAN+rVV10 single points of a cluster lifted off its slab, with the search for lower states, in the DFT code, 2 runs (3 atoms): 993 to 3,421 s each on 8 vCPUs (Intel Xeon).", "PBEsol points that relax a cluster, with the search for lower states, in the DFT code (107 atoms): 291 s on 16 vCPUs (AMD EPYC).", "rev-vdW-DF2 points that relax a cluster, with the search for lower states, in the DFT code (107 atoms): 1,005 s on 16 vCPUs (AMD EPYC 9755).", "r²SCAN+rVV10 points that relax a cluster, with the search for lower states, in the DFT code (107 atoms): 72 s on one H100."]}